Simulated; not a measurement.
{"material": "P-42₁m AgYTe₂(001) on Ibam Ba₂ZnBi₂(010)", "family": "junctions of semiconductors and insulators", "design": {"substrate": "Ba2ZnBi2", "film": "AgYTe2", "fit": 1}, "method": "One abrupt interface between two stoichiometric slabs in vacuum, at 0 K, with the film strained to the substrate. Indices are on the axes of each space group's standard setting. Each crystal was relaxed beforehand in r²SCAN+rVV10 in VASP. The learned potential PET-MAD ranked its faces and endings, and with D3 chose the arrangement, and but for magnetic metals and some other magnets set the film's thinning and inner displacements and each slab's far face, which DFT holds as they are. r²SCAN+rVV10 in our DFT code (PAW, 480 eV, dipole correction) relaxed up to 6 Å on each side of the interface, and the same atoms of each slab alone, for up to three pairs of endings. The values are those of the pair with the highest work of separation less the cost of its two cuts, which is the potential's less what the bare slabs gain in DFT. Band edges are those of the unstrained bulk crystals in HSE06, plus any spin–orbit shift from r²SCAN in VASP, lined up by the atoms' potentials in each slab's middle, and followed to the interface along any field there.", "check_against_measurements": {"summary": "The valence offsets were compared with published measurements on 103 pairs, whatever face was measured, and the conduction offsets on 40, many of them derived from measured gaps. They were 0.91 and 0.93 eV off (root mean square). Half of the valence offsets were within 0.38 eV, but 19 missed by over 1 eV, and the worst by 3.9 eV. Sorted afterwards, those with a face that is said to be made neutral by a partly filled plane, or with a warning of a field, did no better than predicting no change, and those with a gap of over 6 eV were about 1.2 eV off. The work and the dipole are unchecked. About a fifth of the library was added after this comparison: most of its magnets, ordered alloys and semimetals, every crystal of over 24 atoms, and those with Pr, Nd or a noble gas.", "properties": {"valence offset": {"bar": "missed, with a mean error in a change of 0.92 eV, against a bar of 0.35 and 1.76 for predicting no change", "least_change_taken_as_resolved": "0.95 eV"}, "conduction offset": {"bar": "missed, with a mean error in a change of 0.70 eV, against a bar of 0.35 and 1.42 for predicting no change", "least_change_taken_as_resolved": "0.95 eV"}}}, "known_limit": "Our DFT code often warns that a k-mesh, which is shifted off Γ, lacks the crystal's symmetry. For 107 bulk crystals with that warning, the HSE06 gaps were within 0.1 eV of VASP's. Its effect on the slabs is untested.", "warnings": ["Spin–orbit coupling may close or invert Ba₂ZnBi₂'s gap, which these edges don't allow for, so they may be out by a few tenths of an eV.", "Nothing tests how far the two crystals would react in time, or whether this interface could be grown. Other faces, endings or oxygen contents can give very different values."], "substrate": {"formula": "Ba2ZnBi2", "space_group": "Ibam", "lattice_lengths_A": [7.304, 14.387, 7.094], "face": "(010)", "cells_in_the_ending": 1, "outer_planes_before_relaxing": "Ba₂, Bi₂ at 0.3 Å, Zn₂ at 1.9 Å", "on_the_relaxed_bare_face": "each element's outermost atom lies at a depth of 0.0 Å for Ba, 0.2 Å for Bi and 1.9 Å for Zn", "hse06_gap_eV": 0.03, "r2scan_rvv10_gap_without_spin_orbit_coupling_eV": 0.37, "spin_orbit_coupling_included": true, "bare_ionisation_energy_eV": 2.59, "bare_electron_affinity_eV": 2.56}, "film": {"formula": "AgYTe2", "space_group": "P-42_1m", "lattice_lengths_A": [7.124, 7.124, 4.634], "face": "(001)", "cells_in_the_ending": 1, "outer_planes_before_relaxing": "Te₂, Y at 0.4 Å, Ag₂ at 1.3 Å, Y at 2.3 Å", "on_the_relaxed_bare_face": "each element's outermost atom lies at a depth of 0.0 Å for Te, 0.8 Å for Y and 1.3 Å for Ag", "note": "The lattice lengths are the unstrained crystal's, and the bare levels the strained film's.", "hse06_gap_eV": 1.44, "r2scan_rvv10_gap_without_spin_orbit_coupling_eV": 1.08, "spin_orbit_coupling_included": true, "bare_ionisation_energy_eV": 5.1, "bare_electron_affinity_eV": 3.66}, "fit": "1 cell of AgYTe₂(001) on 1 of Ba₂ZnBi₂(010), with [100] along [001], in 51.8 Å² and 80 atoms; the film is strained by +2.5% and −0.4% in the plane and −1.2% along its normal", "values": {"valence_offset_eV": -1.4, "conduction_offset_eV": 0.0, "work_of_separation_J_per_m2": 0.68, "shortest_distance_across_A": 3.27, "interface_dipole_eV": 1.1, "alignment": "between types I and II, as the two conduction edges are nearly level"}, "standard_errors": {}, "definitions": {"valence_offset_eV": "The film's valence edge less the substrate's.", "conduction_offset_eV": "The film's conduction edge less the substrate's.", "work_of_separation_J_per_m2": "The energy to part the interface into two relaxed slabs, with the film still strained.", "shortest_distance_across_A": "The shortest distance between an atom of the substrate and one of the film.", "interface_dipole_eV": "How far joining raises the film's levels against the substrate's, from where a common vacuum level puts them."}, "search": ["the learned potential PET-MAD, with D3's dispersion, relaxed 32 placings, and has a work of separation of 0.69 J/m² for this one", "Ba₂ZnBi₂ ends, before relaxing and in one cell of its face, in Ba₂, Bi₂ at 0.3 Å, Zn₂ at 1.9 Å", "AgYTe₂ ends, before relaxing and in one cell of its face, in Te₂, Y at 0.4 Å, Ag₂ at 1.3 Å, Y at 2.3 Å"], "other_endings": [], "bonding": "shortest distance across 3.27 Å (Y–Bi, the film's atom first); contacts within 1.17 times their covalent radii and 0.7 Å of both atoms' shortest: Y–Bi 1.9 per nm² at 3.27 Å, Te–Ba 7.7 per nm² at 3.53–4.07 Å, Ag–Ba 3.9 per nm² at 3.97–4.04 Å", "structure": {"cell_A": [[7.094, 0.0, 0.0], [0.0, 7.304, 0.0], [0.0, 0.0, 64.0]], "symbols": "Ba Ba Bi Bi Zn Zn Bi Bi Ba Ba Ba Ba Bi Bi Zn Zn Bi Bi Ba Ba Ba Ba Bi Bi Zn Zn Bi Bi Ba Ba Ba Ba Bi Bi Zn Zn Bi Bi Ba Ba Te Te Y Ag Ag Y Te Te Te Te Y Ag Ag Y Te Te Te Te Y Ag Ag Y Te Te Te Te Y Ag Ag Y Te Te Te Te Y Ag Ag Y Te Te", "substrate_atoms": 40, "positions_from_the_learned_potential_A": [[3.54, 5.75, 7.43], [0.0, 1.57, 7.44], [7.09, 5.17, 7.69], [3.55, 2.15, 7.69], [5.32, 3.66, 9.34], [1.77, 3.66, 9.35], [0.0, 2.12, 10.94], [3.55, 5.18, 10.94], [3.55, 1.51, 11.3], [0.0, 5.79, 11.3], [7.09, 2.14, 14.59], [3.55, 5.16, 14.59], [3.55, 1.53, 14.92], [0.0, 5.78, 14.92], [1.77, 0.0, 16.54], [5.32, 0.0, 16.54], [3.55, 5.78, 18.17], [7.09, 1.53, 18.17], [0.0, 5.16, 18.49], [3.55, 2.14, 18.49], [3.55, 5.79, 21.79], [7.09, 1.51, 21.79], [0.0, 5.18, 22.11], [3.55, 2.12, 22.11], [5.32, 3.65, 23.74], [1.77, 3.65, 23.74], [7.09, 2.12, 25.36], [3.55, 5.18, 25.36], [3.55, 1.51, 25.68], [0.0, 5.79, 25.68], [0.01, 2.11, 29.06], [3.56, 5.11, 28.91], [3.55, 1.52, 29.37], [0.04, 5.76, 29.33], [1.83, 7.19, 30.95], [5.29, 7.18, 30.88], [3.6, 5.64, 32.42], [0.02, 1.44, 32.66], [0.01, 5.15, 33.0], [3.56, 1.93, 33.0], [1.56, 3.08, 56.57], [5.57, 7.18, 56.57], [3.57, 5.13, 55.74], [0.03, 5.13, 55.23], [3.57, 1.48, 55.25], [0.02, 1.48, 54.43], [5.08, 3.58, 53.8], [2.06, 6.68, 53.8], [1.47, 2.96, 51.92], [5.67, 7.3, 51.93], [3.57, 5.13, 51.56], [0.03, 5.13, 50.63], [3.57, 1.48, 50.62], [0.02, 1.48, 49.69], [5.02, 3.65, 49.33], [2.13, 6.62, 49.33], [1.47, 2.96, 47.34], [5.67, 7.3, 47.35], [3.57, 5.13, 46.98], [0.03, 5.13, 46.05], [3.57, 1.48, 46.04], [0.02, 1.48, 45.11], [5.02, 3.65, 44.75], [2.13, 6.62, 44.75], [1.47, 2.96, 42.76], [5.67, 7.3, 42.77], [3.57, 5.13, 42.4], [0.03, 5.13, 41.47], [3.57, 1.48, 41.46], [0.02, 1.48, 40.53], [5.03, 3.65, 40.16], [2.12, 6.62, 40.17], [1.46, 2.94, 38.13], [5.63, 0.0, 38.18], [3.55, 5.12, 37.87], [0.05, 5.19, 36.99], [3.56, 1.49, 36.88], [0.02, 1.39, 35.94], [5.08, 3.64, 35.64], [2.15, 6.59, 35.62]], "relaxed_positions_A": [[3.54, 5.75, 7.43], [0.0, 1.57, 7.44], [7.09, 5.17, 7.69], [3.55, 2.15, 7.69], [5.32, 3.66, 9.34], [1.77, 3.66, 9.35], [0.0, 2.12, 10.94], [3.55, 5.18, 10.94], [3.55, 1.51, 11.3], [0.0, 5.79, 11.3], [7.09, 2.14, 14.59], [3.55, 5.16, 14.59], [3.55, 1.53, 14.92], [0.0, 5.78, 14.92], [1.77, 0.0, 16.54], [5.32, 0.0, 16.54], [3.55, 5.78, 18.17], [7.09, 1.53, 18.17], [0.0, 5.16, 18.49], [3.55, 2.14, 18.49], [3.55, 5.79, 21.79], [7.09, 1.51, 21.79], [0.0, 5.18, 22.11], [3.55, 2.12, 22.11], [5.32, 3.65, 23.74], [1.77, 3.65, 23.74], [7.09, 2.12, 25.36], [3.55, 5.18, 25.36], [3.55, 1.51, 25.68], [0.0, 5.79, 25.68], [0.03, 2.09, 29.05], [3.57, 5.1, 28.93], [3.57, 1.51, 29.34], [0.05, 5.74, 29.31], [1.83, 7.2, 30.96], [5.31, 7.19, 30.86], [3.63, 5.68, 32.42], [0.03, 1.48, 32.67], [0.01, 5.16, 32.95], [3.58, 1.96, 32.93], [1.54, 3.07, 56.56], [5.56, 7.17, 56.56], [3.55, 5.12, 55.73], [0.01, 5.12, 55.22], [3.55, 1.47, 55.24], [0.0, 1.47, 54.42], [5.07, 3.57, 53.79], [2.04, 6.68, 53.79], [1.45, 2.95, 51.92], [5.65, 7.29, 51.92], [3.55, 5.12, 51.56], [0.01, 5.13, 50.63], [3.55, 1.47, 50.61], [0.0, 1.47, 49.68], [5.0, 3.64, 49.32], [2.11, 6.61, 49.32], [1.45, 2.95, 47.34], [5.65, 7.29, 47.34], [3.55, 5.12, 46.98], [0.01, 5.13, 46.05], [3.55, 1.47, 46.03], [0.0, 1.47, 45.1], [5.0, 3.64, 44.74], [2.11, 6.61, 44.74], [1.45, 2.95, 42.76], [5.65, 7.29, 42.76], [3.55, 5.12, 42.4], [0.01, 5.13, 41.47], [3.55, 1.47, 41.45], [0.0, 1.47, 40.52], [5.01, 3.64, 40.17], [2.1, 6.61, 40.18], [1.44, 2.94, 38.13], [5.61, 0.0, 38.19], [3.53, 5.11, 37.84], [0.05, 5.2, 36.98], [3.55, 1.49, 36.88], [0.0, 1.38, 35.94], [5.06, 3.65, 35.65], [2.13, 6.59, 35.63]], "largest_force_eV_per_A": 0.034}, "run_times": ["structure search with the learned potential PET-MAD and D3 (80 atoms): 134 s on 16 vCPUs (AMD EPYC).", "r²SCAN+rVV10 potentials and edges of a bulk crystal in our DFT code, 2 runs (8 to 10 atoms): 6 to 13 s each on 16 vCPUs (AMD EPYC).", "HSE06 band edges of a bulk crystal in our DFT code, 2 runs (8 to 10 atoms): 19 to 21 s each on 16 vCPUs (AMD EPYC).", "r²SCAN+rVV10 relaxation of a slab in our DFT code, 3 runs (40 to 80 atoms): 37 to 89 s each on 16 vCPUs (AMD EPYC, Intel Xeon).", "r²SCAN+rVV10 single point of a slab in our DFT code, 3 runs (40 to 80 atoms): 63 to 233 s each on 16 vCPUs (Intel Xeon)."]}